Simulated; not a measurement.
{"series": "Reactions of CoH(PF3)3 in the gas: oxidative addition", "what_changes": "the other molecule", "about": "These values are gathered from the members' own records, and the series may have further members that aren't given here. A pair of members is compared in the methods that have both. The methods disagree on it if two put it in opposite orders, each by more than any stated margin, and it's otherwise too close to tell if one is within that margin. Signs are counted likewise. A percentage is null where the mean size is within the margin. Agreement between methods doesn't show that they're right.", "quantities": [{"quantity": "the reaction's enthalpy at 298 K, in kJ/mol", "methods_and_checks": ["Single points in def2-TZVPD in PySCF, on ωB97X-D3(BJ) structures (or in a few cases ωB97X-V's) that the learned potential OrbMol-v2 proposed, with harmonic thermal terms. Each is one reaction of free molecules in the gas, which was listed by rule, and the pair may react faster in another way. Against measurements on small molecules, ωB97M-V missed three of our five marks. Its reaction enthalpies are off by 7 kJ/mol on average (8%) in 27 cases with no transition metal, which passed, and by 20 (24%) in 14 with one, which missed. Its 16 rates of abstraction are off threefold on average, which passed. Its 12 other rates are off twentyfold, and their changes between like cases by 106%, which missed. The worst are its only two of transition metals: Ti(NMe2)4 with NH3 is ten million times too slow, for no known reason, and Fe(CO)4 with H2, which changes spin, 20,000 times too fast. Its 20 activation energies are off by 7 kJ/mol (42%), which missed. In that order CCSD(T), which lacks that Ti case, is off by 6%, 16%, elevenfold, eightfold and 21%. Four more cases have no calculated rate. Nearly all the rates are of silanes and germanes, and none is of Mo, W, Ru, Rh or Ir, nor of an exchange between centres, a silylation, an addition to an oxo or a transfer of O."], "members": [{"member": "CoH(PF3)3 + CH4 → CoH2(CH3)(PF3)3", "note": "Its own record has doubts.", "ωB97M-V": 8.9, "PW6B95-D3(BJ)": 27.4, "PBE0-D3(BJ)": 11.8, "r²SCAN-D4": -3.1}, {"member": "CoH(PF3)3 + H2 → CoH3(PF3)3", "note": "Its own record has doubts.", "ωB97M-V": -79.7, "PW6B95-D3(BJ)": -59.9, "PBE0-D3(BJ)": -78.9, "r²SCAN-D4": -94.1}, {"member": "CoH(PF3)3 + HI → CoH2I(PF3)3", "note": "Its own record has doubts.", "ωB97M-V": -148.1, "PW6B95-D3(BJ)": -140.1, "PBE0-D3(BJ)": -149.2, "r²SCAN-D4": -156.9}, {"member": "CoH(PF3)3 + Si2H6 → CoH(SiH3)2(PF3)3", "note": "Its own record has doubts.", "ωB97M-V": -153.3, "PW6B95-D3(BJ)": -141.8, "PBE0-D3(BJ)": -150.3, "r²SCAN-D4": -164.9}, {"member": "CoH(PF3)3 + SiH2Cl2 → CoH(SiH2Cl)Cl(PF3)3", "note": "Its own record has doubts.", "ωB97M-V": -51.9, "PW6B95-D3(BJ)": -50.7, "PBE0-D3(BJ)": -53.8, "r²SCAN-D4": -60.6}, {"member": "CoH(PF3)3 + SiH2Cl2 → CoH2(SiHCl2)(PF3)3", "note": "Its own record has doubts.", "ωB97M-V": -132.7, "PW6B95-D3(BJ)": -120.2, "PBE0-D3(BJ)": -136.1, "r²SCAN-D4": -148.1}, {"member": "CoH(PF3)3 + SiH4 → CoH2(SiH3)(PF3)3", "note": "Its own record has doubts.", "ωB97M-V": -116.7, "PW6B95-D3(BJ)": -103.7, "PBE0-D3(BJ)": -121.7, "r²SCAN-D4": -134.5}], "agreement": {"margin": 4.0, "all methods": {"on_each_member's_sign": {"agree": 6, "disagree": 0, "too_close_to_tell": 1}, "on_each_pair's_order": {"agree": 20, "disagree": 0, "too_close_to_tell": 1}}, "PW6B95-D3(BJ) against ωB97M-V": {"on_each_member's_sign": {"agree": 7, "disagree": 0}, "on_each_pair's_order": {"agree": 20, "disagree": 0, "too_close_to_tell": 1}, "mean_difference": 12.1, "mean_absolute_difference_as_percent_of_the_mean_size": 12.2, "mean_absolute_difference_in_changes_between_members_as_percent_of_their_mean_size": 10.7}, "PBE0-D3(BJ) against ωB97M-V": {"on_each_member's_sign": {"agree": 7, "disagree": 0}, "on_each_pair's_order": {"agree": 20, "disagree": 0, "too_close_to_tell": 1}, "mean_difference": -0.671, "mean_absolute_difference_as_percent_of_the_mean_size": 2.6, "mean_absolute_difference_in_changes_between_members_as_percent_of_their_mean_size": 5.4}, "r²SCAN-D4 against ωB97M-V": {"on_each_member's_sign": {"agree": 6, "disagree": 0, "too_close_to_tell": 1}, "on_each_pair's_order": {"agree": 21, "disagree": 0}, "mean_difference": -12.7, "mean_absolute_difference_as_percent_of_the_mean_size": 12.8, "mean_absolute_difference_in_changes_between_members_as_percent_of_their_mean_size": 5.9}}}, {"quantity": "the enthalpy of the fastest path's highest saddle over the free reactants at 298 K, in kJ/mol", "methods_and_checks": ["Single points in def2-TZVPD in PySCF, on ωB97X-D3(BJ) structures (or in a few cases ωB97X-V's) that the learned potential OrbMol-v2 proposed, with harmonic thermal terms. Each is one reaction of free molecules in the gas, which was listed by rule, and the pair may react faster in another way. Against measurements on small molecules, ωB97M-V missed three of our five marks. Its reaction enthalpies are off by 7 kJ/mol on average (8%) in 27 cases with no transition metal, which passed, and by 20 (24%) in 14 with one, which missed. Its 16 rates of abstraction are off threefold on average, which passed. Its 12 other rates are off twentyfold, and their changes between like cases by 106%, which missed. The worst are its only two of transition metals: Ti(NMe2)4 with NH3 is ten million times too slow, for no known reason, and Fe(CO)4 with H2, which changes spin, 20,000 times too fast. Its 20 activation energies are off by 7 kJ/mol (42%), which missed. In that order CCSD(T), which lacks that Ti case, is off by 6%, 16%, elevenfold, eightfold and 21%. Four more cases have no calculated rate. Nearly all the rates are of silanes and germanes, and none is of Mo, W, Ru, Rh or Ir, nor of an exchange between centres, a silylation, an addition to an oxo or a transfer of O."], "members": [{"member": "CoH(PF3)3 + CH4 → CoH2(CH3)(PF3)3", "note": "Its own record has doubts.", "ωB97M-V": 36.9, "PW6B95-D3(BJ)": 52.3, "PBE0-D3(BJ)": 35.5, "r²SCAN-D4": 18.0}, {"member": "CoH(PF3)3 + H2 → CoH3(PF3)3", "note": "Its own record has doubts.", "ωB97M-V": -77.1, "PW6B95-D3(BJ)": -57.4, "PBE0-D3(BJ)": -77.5, "r²SCAN-D4": -93.0}, {"member": "CoH(PF3)3 + Si2H6 → CoH(SiH3)2(PF3)3", "note": "Its own record has doubts.", "ωB97M-V": -23.8, "PW6B95-D3(BJ)": -29.2, "PBE0-D3(BJ)": -31.7, "r²SCAN-D4": -36.2}, {"member": "CoH(PF3)3 + SiH2Cl2 → CoH(SiH2Cl)Cl(PF3)3", "note": "Its own record has doubts.", "ωB97M-V": -10.8, "PW6B95-D3(BJ)": -11.0, "PBE0-D3(BJ)": -16.9, "r²SCAN-D4": -27.6}], "agreement": {"margin": 4.0, "all methods": {"on_each_member's_sign": {"agree": 4, "disagree": 0}, "on_each_pair's_order": {"agree": 6, "disagree": 0}}, "PW6B95-D3(BJ) against ωB97M-V": {"on_each_member's_sign": {"agree": 4, "disagree": 0}, "on_each_pair's_order": {"agree": 6, "disagree": 0}, "mean_difference": 7.37, "mean_absolute_difference_as_percent_of_the_mean_size": 27.4, "mean_absolute_difference_in_changes_between_members_as_percent_of_their_mean_size": 25.6}, "PBE0-D3(BJ) against ωB97M-V": {"on_each_member's_sign": {"agree": 4, "disagree": 0}, "on_each_pair's_order": {"agree": 6, "disagree": 0}, "mean_difference": -3.95, "mean_absolute_difference_as_percent_of_the_mean_size": 10.6, "mean_absolute_difference_in_changes_between_members_as_percent_of_their_mean_size": 7.7}, "r²SCAN-D4 against ωB97M-V": {"on_each_member's_sign": {"agree": 4, "disagree": 0}, "on_each_pair's_order": {"agree": 6, "disagree": 0}, "mean_difference": -16.0, "mean_absolute_difference_as_percent_of_the_mean_size": 43.1, "mean_absolute_difference_in_changes_between_members_as_percent_of_their_mean_size": 5.7}}}]}